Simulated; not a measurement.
{"formula": "Ba6Ga5O", "space_group": "R-3c", "property": "Bader charges", "method": {"name": "r²SCAN, with Bader's analysis of the density", "program": "our DFT code", "known_error": "In our tests on over 100 crystals, our DFT code's and VASP's mean charges of an element differed by 0.01 e in the median, and by about 0.3 e at most, in perchlorates, where our DFT code's match a calculation with all the electrons."}, "notes": ["A Bader charge is not an oxidation state: in a salt it's usually smaller, and in an alloy it also counts how the atoms share the space.", "Our own script averages the atoms' charges, and gives any maximum of the density on a bond between two like atoms of a non-metal or metalloid to those atoms.", "Electrons between the atoms, as in an electride, count as an atom's unless the density has a maximum there."], "caution": "The crystal's structure or ground state is in some doubt; see the notes after the results.", "values": {"mean_charges_e": {"Ba": 1.11, "Ga": -1.03, "O": -1.48}, "mean_basin_volumes_Å3": {"Ba": 31.3, "Ga": 33.7, "O": 17.0}}, "structure": {"cell": {"a": 7.883, "c": 41.599}, "sites": [["Ba", "36f", 0.0068, 0.4371, 0.2035], ["Ga", "12c", 0, 0, 0.1969], ["Ga", "18e", 0.7999, 0, 0.25], ["O", "6b", 0, 0, 0]], "relaxed_in": "r²SCAN", "starting_structure": "a guess, made by putting other elements into another crystal's structure, and relaxing or resizing it with learned potentials"}, "ground_state": {"method": "r²SCAN", "program": "our DFT code", "energy_above_hull_meV_per_atom": 0, "magnetic_order": "ferromagnetic", "kind_of_order_is_decided_in_this_method": false}, "notes_on_the_results": {"notes": ["The remaining notes are on the crystal's structure and ground state.", "The magnetic order is undecided, since no order with opposed spins was tried. DFT often gives a metal weak moments that the real one lacks, so this one's may not be real."]}, "run_times": {"this_property": ["Our DFT code, r²SCAN single point with Bader charges (24 atoms, 196 k-points, spin-polarised): 1.8 min on 16 vCPUs (AMD EPYC)."]}}